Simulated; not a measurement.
{"property": "nucleation of a metal on a surface: a small cluster, flat against heaped", "metal": "Ni", "atoms": 3, "substrate": "bare MgO(100)", "series": ["Ni clusters on bare MgO(100), by the number of atoms", "Clusters of 3 atoms on bare MgO(100), by the metal", "Clusters of 3 Ni atoms, by the substrate"], "slab": "The slab was cut from the bulk crystal, with 3 planes, of which the lowest is held. Its back is bare and relaxed. Its cell has 96 atoms.", "method": "Plane-wave PAW DFT, with a dipole correction, a 2×2 k-mesh shifted off Γ and 0.03 eV of Gaussian smearing, from which the energies are extrapolated to none. r²SCAN+rVV10 (cutoff 570 eV) chose the structures. PBEsol (510 eV) and rev-vdW-DF2 (510 eV) relaxed those again wherever they give a value, with no wider search. All are on r²SCAN+rVV10's lattice. In the DFT code each final energy had a search for lower electronic states with collinear spins, which doesn't try every magnetic order. There is no spin–orbit, zero-point or thermal term, and no vibrations were calculated. The free atom is in each method's lowest state, which needn't be the real atom's.", "search": "The learned potentials PET-MAD-S v1.6.0 and PET-OMat-S v1.0.0 (with D3) and a third one relaxed 370 random, grown and altered starts, and any that split or came within 4.3 Å of its periodic image was dropped. r²SCAN+rVV10 at 450 eV on a 1×1 k-mesh shifted off Γ began to relax 17 of their low structures, and went on with 8, of which 2 had the full settings. A potential also chose some of the relaxations' steps, but every structure here ends on DFT's own forces (at most 0.06 eV/Å, or 0.08 in the other relaxed methods).", "definitions": "A cluster is heaped if an atom sits on top of others, or stands over 1.2 Å above one and clearly further from the slab, so an upright one counts. Any other is called flat, and can be tilted, puckered or even three-dimensional. Either may be a saddle. One under which a bond of the slab has parted counts apart, as reacted. Reactions, alloying and defects weren't searched for. But for their difference, the energies are of the lower of flat and heaped, and a positive binding is a gain.", "known_errors": "This method missed our own marks against measurements. In r²SCAN+rVV10, dimers' binding on metals had a median error of 47% (0.09 eV; always guessing the measured median gives 34%), too strong in 6 of 14, with the right sign in 10 of 11 changes over 0.1 eV. Lone atoms' binding, nearly all on metals, had a median error of 26% (0.53 eV; always guessing the measured median gives 15%), too strong in 21 of 26, with the right sign in 48 of 62 changes over 0.1 eV. Whether the flat cluster of six is the lower gave the observed wetting in 50 of 59 pairs, and wrongly said 'wets' in 9 and 'does not wet' in 0, while guessing that metals alone are wetted gets 50. No nitride, silica or passivated face was among these. A search of twice the effort from another seed, on 25 random pairs of this sort, ended over 0.1 eV lower for 8 of 129 structures and as much higher for 1 (by at most 1.2 eV, or 11% of that one's binding against free atoms). It found 6 forms that the first hadn't, and missed 3. With a denser mesh (and a metal one layer thicker) or a wider sheet, the binding per atom of 12 clusters of four against free atoms moved by at most 0.09 eV (2%). Heaped less flat moved by at most 0.11 eV (10% of its mean size), but for one case whose new search missed the lowest heap, by 2.0 eV.", "doubts": ["Some of these results are doubtful; see the notes after them."], "energies_eV": {"heaped less flat, for the whole cluster (positive if flat is lower)": {"r²SCAN+rVV10": -0.26, "PBEsol": -0.77, "rev-vdW-DF2": -0.78}, "binding per atom, against lone adatoms": {"r²SCAN+rVV10": 1.05, "PBEsol": 1.03, "rev-vdW-DF2": 0.94}, "binding of the last atom, against a lone adatom": {"r²SCAN+rVV10": 1.54, "PBEsol": 1.8, "rev-vdW-DF2": 1.68}, "energy per atom over the bulk metal": {"r²SCAN+rVV10": 2.26, "PBEsol": 2.34, "rev-vdW-DF2": 2.13}, "binding per atom, against free atoms": {"r²SCAN+rVV10": 2.59, "PBEsol": 3.12, "rev-vdW-DF2": 2.74}}, "agreement_on_the_sign": {"heaped less flat, for the whole cluster (positive if flat is lower)": "all 3 methods agree", "binding per atom, against lone adatoms": "all 3 methods agree"}, "structures_in_r²SCAN+rVV10": {"surface_cell_ang": [[11.87, 0.0], [0.0, 11.87]], "flat": {"shape": "a line", "raised_atoms": 0, "distances_between_neighbours_ang": [2.3, 2.3], "each_atom's_nearest_in_the_slab_ang": ["O 1.98", "O 1.99", "O 1.98"], "heights_over_the_clean_slab's_highest_atom_but_H_ang": [1.94, 1.92, 1.94], "largest_move_of_a_slab_atom_but_H_ang": 0.1, "bader_charge_e": -0.33, "atoms'_Hirshfeld_moments_muB": [1.3, 1.4, 1.3], "moment_of_the_cell_muB": 4.0, "highest_filled_and_lowest_empty_level_on_the_mesh_from_the_vacuum_eV": [-4.04, -3.25], "binding_within_the_cluster_lifted_off_and_frozen_eV": 4.03, "binding_of_that_frozen_cluster_to_the_slab_eV": 3.47, "distance_to_its_periodic_image_ang": 7.3, "atoms_from_its_middle_ang": ["Ni -2.30 0.00 0.01", "Ni 0.00 0.00 -0.01", "Ni 2.30 0.00 0.01"], "nearest_slab_atoms_ang": ["O 3.01 0.00 -1.84", "O -3.01 0.00 -1.84", "O 0.00 0.00 -2.00", "Mg 1.47 -1.57 -1.93", "Mg 1.47 1.57 -1.93", "Mg -1.47 1.57 -1.93", "Mg -1.47 -1.57 -1.93", "Mg 4.47 1.52 -1.96", "Mg 4.47 -1.52 -1.96", "Mg -4.47 1.51 -1.96", "Mg -4.47 -1.52 -1.96"]}, "heaped": {"shape": "planar", "raised_atoms": 1, "distances_between_neighbours_ang": [2.19, 2.23, 2.25], "each_atom's_nearest_in_the_slab_ang": ["O 1.87", "O 4.02", "O 1.89"], "heights_over_the_clean_slab's_highest_atom_but_H_ang": [1.85, 3.77, 1.84], "largest_move_of_a_slab_atom_but_H_ang": 0.13, "bader_charge_e": -0.28, "atoms'_Hirshfeld_moments_muB": [0.6, 0.9, 0.5], "moment_of_the_cell_muB": 2.0, "highest_filled_and_lowest_empty_level_on_the_mesh_from_the_vacuum_eV": [-3.46, -2.52], "binding_within_the_cluster_lifted_off_and_frozen_eV": 4.52, "binding_of_that_frozen_cluster_to_the_slab_eV": 3.24, "distance_to_its_periodic_image_ang": 9.6, "atoms_from_its_middle_ang": ["Ni 1.10 0.00 -0.63", "Ni 0.04 0.00 1.28", "Ni -1.13 0.00 -0.65"], "nearest_slab_atoms_ang": ["O 1.53 0.00 -2.46", "O -1.61 0.00 -2.47", "Mg -0.05 1.60 -2.46", "Mg -0.05 -1.59 -2.47", "Mg 2.97 -1.52 -2.52", "Mg 2.97 1.53 -2.52", "Mg -3.05 -1.52 -2.51", "Mg -3.05 1.52 -2.51"]}}, "lone_adatom": {"binding_against_the_free_atom_eV": {"r²SCAN+rVV10": 1.53, "PBEsol": 2.09, "rev-vdW-DF2": 1.8}, "in_r²SCAN+rVV10": {"each_atom's_nearest_in_the_slab_ang": ["O 1.78"], "heights_over_the_clean_slab's_highest_atom_but_H_ang": [1.8], "largest_move_of_a_slab_atom_but_H_ang": 0.08, "bader_charge_e": -0.19, "atoms'_Hirshfeld_moments_muB": [0.0], "moment_of_the_cell_muB": 0.0, "highest_filled_and_lowest_empty_level_on_the_mesh_from_the_vacuum_eV": [-3.87, -2.31]}}, "free_atom's_unpaired_electrons": {"r²SCAN+rVV10": 2.0, "PBEsol": 2.0, "rev-vdW-DF2": 2.0, "HSE06+D3(BJ)": 2.0}, "bulk_metal_cohesive_energy_eV": {"r²SCAN+rVV10": 4.85, "PBEsol": 5.46, "rev-vdW-DF2": 4.88}, "clean_slab_in_r²SCAN+rVV10": {"band_edges_from_the_vacuum_on_a_2x2_mesh_through_Gamma_eV": [-5.46, -1.36]}, "other_runs": "Those of the lone adatom, the clean slab and the other references are in this pair's record of two atoms, and each smaller cluster's in its own.", "notes_on_the_results": {"doubts": ["The program questioned the state or energy of the lone adatom in HSE06+D3(BJ) (dispersion_reference_change) and the free atom in rev-vdW-DF2 (unconfirmed_state)."]}, "run_times": ["relaxations with a learned potential, and not DFT, 4 runs (99 atoms): 1 to 15 s each on one shared H100.", "search for a cluster's structures on the learned potential PET-MAD-S v1.6.0 (99 atoms): 376 s on 8 vCPUs (AMD EPYC).", "search for a cluster's structures on the learned potential PET-OMat-S v1.0.0 (99 atoms): 420 s on 8 vCPUs (AMD EPYC).", "r²SCAN+rVV10 points of a first look at a cluster, in the DFT code, 7 runs (99 atoms): 170 to 693 s each on 8 vCPUs (AMD EPYC, AMD EPYC 9755, Intel Xeon).", "r²SCAN+rVV10 points of a first look at a cluster (first steps chosen on PET-MAD-S v1.6.0, corrected to them), in the DFT code, 4 runs (99 atoms): 201 to 340 s each on 8 vCPUs (AMD EPYC, AMD EPYC 9755, Intel Xeon).", "r²SCAN+rVV10 points of a first look at a cluster (first steps chosen on PET-OMat-S v1.0.0, corrected to them), in the DFT code, 6 runs (99 atoms): 152 to 722 s each on 8 vCPUs (AMD EPYC, AMD EPYC 9755, Intel Xeon).", "r²SCAN+rVV10 points that relax a cluster (first steps chosen on PET-MAD-S v1.6.0, corrected to them), in the DFT code (99 atoms): 398 s on 8 vCPUs (AMD EPYC 9755).", "r²SCAN+rVV10 points that relax a cluster (first steps chosen on PET-OMat-S v1.0.0, corrected to them), in the DFT code, 5 runs (99 atoms): 121 to 2,424 s each on 8 vCPUs (AMD EPYC, Intel Xeon).", "r²SCAN+rVV10 points that relax a cluster, in the DFT code, 2 runs (99 atoms): 131 to 642 s each on 8 vCPUs (Intel Xeon).", "r²SCAN+rVV10 points that relax a cluster, with the search for lower states (first steps chosen on PET-MAD-S v1.6.0, corrected to them), in the DFT code (99 atoms): 552 s on 16 vCPUs (AMD EPYC).", "r²SCAN+rVV10 points that relax a cluster, with the search for lower states (first steps chosen on PET-OMat-S v1.0.0, corrected to them), in the DFT code (99 atoms): 2,553 s on 16 vCPUs (AMD EPYC 9755).", "PBEsol points that relax a cluster, with the search for lower states (first steps chosen on PET-MAD-S v1.6.0, corrected to them), in the DFT code (99 atoms): 590 s on 16 vCPUs (AMD EPYC 9755).", "rev-vdW-DF2 points that relax a cluster, with the search for lower states (first steps chosen on PET-MAD-S v1.6.0, corrected to them), in the DFT code (99 atoms): 260 s on 16 vCPUs (AMD EPYC).", "r²SCAN+rVV10 single points of a cluster lifted off its slab, with the search for lower states, in the DFT code, 2 runs (3 atoms): 610 to 1,091 s each on 8 vCPUs (AMD EPYC 9755).", "PBEsol points that relax a cluster, with the search for lower states (first steps chosen on PET-OMat-S v1.0.0, corrected to them), in the DFT code (99 atoms): 779 s on 16 vCPUs (AMD EPYC 9755).", "rev-vdW-DF2 points that relax a cluster, with the search for lower states (first steps chosen on PET-OMat-S v1.0.0, corrected to them), in the DFT code (99 atoms): 1,095 s on 16 vCPUs (Intel Xeon Platinum 8488C)."]}